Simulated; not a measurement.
{"material": "amorphous Si₉₂Sc₈ oxynitride with 36% N", "family": "silicate, aluminate and oxynitride glasses", "design": {"Al": 0, "Mg": 0, "Sr": 0, "La": 0, "Y": 0, "Sc": 8, "Ta": 0, "Ti": 0, "nitrogen": 36}, "nominal_atomic_percent": {"Si": 34.57, "Sc": 3.01, "O": 39.95, "N": 22.47}, "method": "One small cell of this glass, which a learned potential quenched from the melt. r²SCAN in the DFT code relaxed the atoms without spin, in a cell whose volume the potential had set, and HSE06 was run on the result. A gap lies between a cell's highest filled and lowest empty levels at Γ, so tail and defect states count. The formation energy is from the elements' crystals and O₂ and N₂ molecules, with no correction. The quench is many orders of magnitude faster than any real melt's, and the glass has no hydrogen or pores, so a deposited film may be denser or lighter. This composition may crystallise, unmix or lose nitrogen when it is really melted.", "check_against_measurements": "None of these values has been checked against measurements.", "atoms_in_the_cell": {"N": 19, "O": 32, "Sc": 3, "Si": 28}, "shows_crystalline_order": false, "formation_energy_ev_per_atom": -2.143, "r2scan_gap_ev": 3.597, "hse06_gap_ev": 4.688, "relaxation": {"converged": true, "steps": 10, "energy_change_ev": -0.192, "largest_force_left_ev_per_angstrom": 0.024}, "structure_from_the_learned_potential": {"cubic_cell_side_angstrom": 10.171, "positions_angstrom": {"N": [[8.391, 8.374, 3.975], [4.168, 6.297, 1.119], [6.851, 2.116, 1.105], [9.384, 7.219, 1.743], [8.308, 0.231, 9.56], [8.187, 7.251, 6.477], [0.192, 0.375, 5.296], [2.076, 7.602, 1.211], [6.105, 5.381, 7.482], [8.948, 4.871, 7.285], [5.048, 1.236, 5.748], [7.629, 3.135, 8.92], [9.09, 5.398, 4.445], [3.218, 7.986, 8.819], [3.45, 10.063, 3.587], [1.795, 4.941, 1.916], [2.138, 5.495, 9.438], [7.408, 3.305, 6.026], [3.283, 5.861, 6.674]], "O": [[0.039, 3.109, 5.422], [4.055, 9.982, 0.851], [1.722, 3.791, 7.493], [1.936, 0.909, 1.354], [0.396, 9.165, 0.133], [5.581, 6.581, 5.415], [9.337, 1.153, 1.688], [3.434, 9.13, 6.158], [9.218, 1.581, 7.438], [0.811, 6.451, 7.243], [1.639, 1.189, 7.978], [6.39, 2.295, 3.737], [0.883, 2.298, 3.21], [6.702, 6.872, 2.119], [6.549, 1.103, 7.793], [5.618, 4.334, 2.396], [4.099, 2.539, 7.816], [2.74, 2.967, 9.815], [0.018, 9.362, 7.769], [5.716, 8.189, 7.456], [9.041, 7.458, 8.921], [6.435, 4.966, 0.168], [0.303, 7.79, 5.087], [4.228, 2.124, 2.151], [2.414, 1.665, 5.371], [4.861, 3.918, 5.375], [2.86, 6.663, 3.779], [8.566, 4.225, 1.325], [0.572, 9.27, 2.852], [7.494, 9.426, 1.703], [4.237, 0.067, 8.257], [0.576, 3.096, 0.652]], "Sc": [[2.58, 9.78, 9.832], [9.83, 5.196, 2.365], [2.365, 7.348, 5.496]], "Si": [[9.956, 9.176, 4.275], [7.948, 1.509, 8.449], [0.542, 8.239, 1.544], [9.377, 9.064, 9.162], [1.867, 4.163, 0.405], [3.018, 6.862, 10.065], [9.332, 6.511, 7.587], [4.183, 8.705, 7.649], [8.964, 4.142, 5.649], [0.274, 0.618, 7.068], [5.011, 1.26, 7.442], [7.377, 4.196, 7.564], [2.034, 5.388, 7.727], [3.504, 0.638, 2.125], [3.616, 0.515, 5.071], [8.89, 7.02, 4.926], [5.737, 2.69, 2.309], [2.527, 2.608, 8.236], [0.898, 1.895, 4.76], [7.909, 0.69, 1.036], [7.932, 7.961, 2.332], [7.421, 3.643, 0.36], [5.969, 2.7, 5.236], [5.734, 5.691, 1.461], [2.781, 6.311, 2.225], [6.516, 6.942, 6.741], [0.616, 1.836, 1.689], [4.824, 5.303, 6.226]]}}, "structure_relaxed_by_dft": {"cubic_cell_side_angstrom": 10.171, "positions_angstrom": {"N": [[8.416, 8.32, 3.936], [4.205, 6.277, 1.106], [6.861, 2.087, 1.132], [9.432, 7.129, 1.734], [8.324, 0.239, 9.55], [8.218, 7.271, 6.46], [0.204, 0.352, 5.254], [2.132, 7.623, 1.201], [6.147, 5.425, 7.448], [8.958, 4.887, 7.316], [5.054, 1.244, 5.79], [7.704, 3.146, 8.931], [9.142, 5.369, 4.47], [3.288, 7.987, 8.85], [3.456, 10.071, 3.599], [1.848, 4.967, 1.923], [2.167, 5.498, 9.427], [7.411, 3.331, 6.06], [3.295, 5.921, 6.658]], "O": [[0.033, 3.056, 5.468], [4.098, 9.992, 0.899], [1.675, 3.884, 7.441], [1.956, 0.936, 1.364], [0.382, 9.132, 0.145], [5.576, 6.621, 5.402], [9.363, 1.128, 1.671], [3.437, 9.125, 6.152], [9.003, 1.419, 7.295], [0.806, 6.506, 7.266], [1.463, 1.296, 7.86], [6.394, 2.287, 3.774], [0.87, 2.309, 3.223], [6.741, 6.819, 2.083], [6.394, 1.165, 7.994], [5.632, 4.327, 2.425], [3.972, 2.562, 7.795], [2.602, 2.948, 9.761], [0.029, 9.35, 7.77], [5.729, 8.234, 7.428], [9.011, 7.465, 8.937], [6.39, 4.885, 0.14], [0.341, 7.79, 5.053], [4.25, 2.127, 2.175], [2.431, 1.684, 5.365], [4.894, 3.934, 5.407], [2.95, 6.688, 3.761], [8.48, 4.217, 1.406], [0.582, 9.229, 2.819], [7.559, 9.377, 1.672], [4.124, 0.081, 8.245], [0.539, 3.18, 0.759]], "Sc": [[2.647, 9.714, 9.922], [9.858, 5.114, 2.367], [2.416, 7.382, 5.43]], "Si": [[9.961, 9.154, 4.231], [7.886, 1.504, 8.454], [0.558, 8.18, 1.521], [9.386, 9.066, 9.159], [1.862, 4.187, 0.416], [3.062, 6.849, 10.057], [9.332, 6.531, 7.596], [4.189, 8.71, 7.644], [8.984, 4.14, 5.691], [0.17, 0.591, 7.007], [4.911, 1.295, 7.478], [7.391, 4.223, 7.588], [2.041, 5.453, 7.713], [3.512, 0.661, 2.153], [3.632, 0.518, 5.08], [8.938, 6.995, 4.915], [5.754, 2.688, 2.347], [2.395, 2.652, 8.176], [0.919, 1.886, 4.763], [7.925, 0.665, 1.038], [7.966, 7.892, 2.299], [7.422, 3.612, 0.371], [5.984, 2.701, 5.27], [5.757, 5.648, 1.443], [2.843, 6.328, 2.216], [6.53, 6.983, 6.709], [0.626, 1.849, 1.696], [4.846, 5.339, 6.216]]}}, "run_times": ["a learned potential's quench at 7 K/ps in LAMMPS, 4 melts to a run, 4 runs (399 to 402 atoms): 4,340 to 5,658 s each on 4 vCPUs (AMD EPYC).", "a learned potential's quench of 6 small cells in LAMMPS (80 atoms): 275 s on 4 vCPUs (AMD EPYC).", "r²SCAN relaxation, 6 runs (77 to 82 atoms): 17 to 62 s each on 16 vCPUs (AMD EPYC, Intel Xeon).", "r²SCAN single point, 6 runs (77 to 82 atoms): 5 to 33 s each on 16 vCPUs (AMD EPYC, Intel Xeon).", "HSE06 single point, 6 runs (77 to 82 atoms): 10 to 36 s each on 16 vCPUs (AMD EPYC, Intel Xeon)."]}